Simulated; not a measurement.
{"material": "amorphous Al₅₃Si₄₇ oxynitride with 23% N", "family": "silicate, aluminate and oxynitride glasses", "design": {"Al": 53, "Mg": 0, "Sr": 0, "La": 0, "Y": 0, "Sc": 0, "Ta": 0, "Ti": 0, "nitrogen": 23}, "nominal_atomic_percent": {"Al": 20.73, "Si": 18.39, "O": 46.88, "N": 14.0}, "method": "One small cell of this glass, which a learned potential quenched from the melt. r²SCAN in the DFT code relaxed the atoms without spin, in a cell whose volume the potential had set, and HSE06 was run on the result. A gap lies between a cell's highest filled and lowest empty levels at Γ, so tail and defect states count. The formation energy is from the elements' crystals and O₂ and N₂ molecules, with no correction. The quench is many orders of magnitude faster than any real melt's, and the glass has no hydrogen or pores, so a deposited film may be denser or lighter. This composition may crystallise, unmix or lose nitrogen when it is really melted.", "check_against_measurements": "None of these values has been checked against measurements.", "atoms_in_the_cell": {"Al": 17, "N": 11, "O": 39, "Si": 15}, "shows_crystalline_order": false, "formation_energy_ev_per_atom": -2.544, "r2scan_gap_ev": 3.588, "hse06_gap_ev": 4.535, "relaxation": {"converged": true, "steps": 6, "energy_change_ev": -0.104, "largest_force_left_ev_per_angstrom": 0.056}, "structure_from_the_learned_potential": {"cubic_cell_side_angstrom": 10.01, "positions_angstrom": {"Al": [[4.851, 0.582, 9.624], [1.287, 7.665, 3.976], [2.445, 10.007, 1.974], [5.542, 7.436, 8.272], [7.518, 4.487, 5.619], [9.097, 8.309, 8.931], [3.671, 7.266, 3.012], [9.394, 5.903, 3.271], [0.277, 5.712, 6.289], [5.265, 3.671, 8.651], [9.527, 3.453, 8.171], [7.157, 1.714, 0.607], [2.587, 2.74, 3.425], [4.369, 1.015, 4.429], [0.886, 2.614, 5.865], [7.622, 4.375, 2.277], [9.03, 8.962, 3.607]], "N": [[9.659, 1.207, 6.168], [5.308, 7.817, 2.411], [5.754, 0.48, 3.374], [9.193, 5.073, 1.71], [3.498, 3.891, 9.338], [4.344, 0.219, 6.09], [0.889, 2.47, 9.009], [8.057, 3.281, 6.979], [9.094, 4.998, 8.999], [8.31, 6.064, 6.541], [3.364, 1.086, 8.719]], "O": [[1.772, 9.614, 6.926], [2.836, 3.491, 1.928], [4.896, 3.1, 7.047], [9.803, 7.614, 2.845], [6.298, 5.136, 8.392], [6.274, 5.233, 1.588], [4.071, 9.945, 1.173], [5.843, 4.73, 5.249], [0.54, 4.075, 6.777], [1.143, 3.019, 4.245], [5.396, 9.332, 8.44], [3.01, 7.173, 4.673], [0.475, 9.077, 4.766], [2.909, 0.967, 3.386], [1.573, 6.728, 6.831], [9.683, 9.897, 9.103], [9.183, 8.55, 6.983], [0.551, 6.089, 4.576], [8.095, 4.86, 3.97], [7.923, 8.153, 4.648], [5.102, 7.025, 9.861], [1.104, 0.699, 1.158], [4.194, 7.06, 7.208], [7.54, 7.35, 8.689], [7.416, 2.151, 4.755], [6.393, 8.157, 6.615], [7.067, 0.597, 6.786], [6.454, 0.069, 0.822], [3.738, 5.876, 1.717], [7.141, 2.593, 2.205], [2.341, 8.361, 2.651], [8.452, 0.424, 2.972], [8.752, 1.973, 0.125], [4.093, 2.824, 4.52], [3.288, 4.912, 5.887], [9.908, 7.27, 9.989], [2.384, 2.178, 6.788], [5.837, 2.198, 9.568], [1.513, 5.342, 0.421]], "Si": [[7.205, 1.362, 3.365], [9.917, 5.683, 0.333], [7.808, 5.734, 8.257], [2.877, 4.605, 0.79], [7.916, 7.707, 6.161], [5.474, 9.474, 2.031], [0.283, 9.677, 6.306], [3.066, 6.496, 6.253], [4.56, 3.913, 5.714], [8.048, 1.789, 6.258], [5.748, 9.705, 6.871], [2.536, 2.581, 8.665], [3.029, 0.641, 7.126], [5.326, 6.477, 1.304], [0.179, 1.198, 9.921]]}}, "structure_relaxed_by_dft": {"cubic_cell_side_angstrom": 10.01, "positions_angstrom": {"Al": [[4.864, 0.583, 9.631], [1.284, 7.669, 3.993], [2.434, 9.988, 1.957], [5.56, 7.398, 8.268], [7.496, 4.497, 5.628], [9.127, 8.318, 8.924], [3.686, 7.254, 3.024], [9.387, 5.921, 3.278], [0.278, 5.714, 6.303], [5.268, 3.675, 8.625], [9.518, 3.458, 8.189], [7.165, 1.716, 0.61], [2.568, 2.729, 3.41], [4.349, 1.014, 4.429], [0.901, 2.632, 5.861], [7.632, 4.389, 2.282], [9.042, 8.964, 3.588]], "N": [[9.653, 1.239, 6.169], [5.319, 7.809, 2.411], [5.739, 0.487, 3.377], [9.178, 5.122, 1.711], [3.509, 3.882, 9.327], [4.342, 0.218, 6.095], [0.896, 2.47, 9.006], [8.008, 3.282, 7.013], [9.09, 5.005, 9.012], [8.31, 6.057, 6.538], [3.362, 1.068, 8.735]], "O": [[1.759, 9.636, 6.908], [2.829, 3.465, 1.908], [4.927, 3.077, 7.035], [9.835, 7.631, 2.832], [6.276, 5.19, 8.358], [6.287, 5.233, 1.551], [4.075, 9.95, 1.181], [5.82, 4.746, 5.239], [0.51, 4.068, 6.775], [1.147, 3.025, 4.246], [5.418, 9.33, 8.431], [2.998, 7.141, 4.682], [0.473, 9.098, 4.757], [2.886, 0.947, 3.389], [1.587, 6.694, 6.877], [9.678, 9.914, 9.085], [9.191, 8.547, 6.964], [0.532, 6.11, 4.593], [8.104, 4.85, 3.981], [7.953, 8.117, 4.62], [5.096, 7.043, 9.866], [1.104, 0.695, 1.15], [4.202, 7.052, 7.203], [7.56, 7.352, 8.705], [7.387, 2.17, 4.764], [6.399, 8.144, 6.587], [7.07, 0.589, 6.765], [6.453, 0.063, 0.824], [3.753, 5.865, 1.726], [7.139, 2.592, 2.21], [2.352, 8.343, 2.655], [8.422, 0.422, 2.985], [8.765, 1.973, 0.162], [4.083, 2.813, 4.527], [3.286, 4.889, 5.912], [9.941, 7.294, 9.992], [2.387, 2.175, 6.805], [5.851, 2.198, 9.563], [1.508, 5.33, 0.427]], "Si": [[7.189, 1.378, 3.378], [9.918, 5.705, 0.333], [7.815, 5.739, 8.258], [2.871, 4.591, 0.779], [7.929, 7.693, 6.135], [5.468, 9.472, 2.035], [0.269, 9.705, 6.293], [3.066, 6.466, 6.276], [4.557, 3.899, 5.715], [8.038, 1.809, 6.26], [5.755, 9.69, 6.864], [2.546, 2.58, 8.664], [3.029, 0.642, 7.136], [5.32, 6.472, 1.295], [0.183, 1.206, 9.916]]}}, "run_times": ["a learned potential's quench at 7 K/ps in LAMMPS, 4 melts to a run, 4 runs (399 to 401 atoms): 3,459 to 3,627 s each on 4 vCPUs (Intel Xeon).", "a learned potential's quench of 6 small cells in LAMMPS (79 atoms): 281 s on 4 vCPUs (AMD EPYC).", "r²SCAN relaxation, 6 runs (79 to 82 atoms): 13 to 63 s each on 16 vCPUs (AMD EPYC).", "r²SCAN single point, 6 runs (79 to 82 atoms): 5 to 13 s each on 16 vCPUs (AMD EPYC, Intel Xeon).", "HSE06 single point, 6 runs (79 to 82 atoms): 11 to 34 s each on 16 vCPUs (AMD EPYC, Intel Xeon)."]}